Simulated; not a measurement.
{"series": "Single impacts of Kr at 25 eV on a rearranged form of amorphous SiO₂ with F, along the normal", "what_changes": "the aim", "about": "These values are gathered from the members' own records, and the series may have further members that aren't given here. A pair of members is compared in the methods that have both. The methods disagree on it if two put it in opposite orders, each by more than any stated margin, and it's otherwise too close to tell if one is within that margin. Signs are counted likewise. A percentage is null where the mean size is within the margin. Agreement between methods doesn't show that they're right.", "quantities": [{"quantity": "the share of its energy that the projectile takes away, in %", "methods_and_checks": ["Each value is from one trajectory of a neutral atom into a slab at rest, by Born–Oppenheimer dynamics in VASP in the functional that is named. It hasn't been checked against measurements. The periodic cells are small, which can change what leaves and the damage. Such cells were tested against much larger ones with Ar, on a learned potential. Where either cell lost an atom off its top, both lost as many in about 70%. The counts of broken bonds differed by 28% of their mean. Bonds are judged by distance."], "members": [{"member": "a point 0.1 Å from the highest Si atom", "note": "In r²SCAN: The Kr is reflected, and keeps 0.54 eV (2.1% of its energy). Nothing else leaves within 468 fs. Once relaxed, atoms of the slab that have moved by over 1 Å: 1 Si, 3 O and 2 F (the deepest began 2.0 Å beneath the host's top). The furthest move is 7.35 Å. Bonds between its remaining atoms that are broken: 1 Si–F. New ones: 1 Si–F and 1 Si–O (1.66 to 1.77 Å). Its own record lists a doubt.", "r²SCAN": 2.1}, {"member": "point 1 of an evenly scattered sequence", "note": "In r²SCAN: The Kr is reflected, and keeps 1.78 eV (7.1% of its energy). Nothing else leaves within 491 fs. Once relaxed, atoms of the slab that have moved by over 1 Å: 1 Si and 1 F (the deepest began 2.3 Å beneath the host's top). The furthest move is 5.33 Å. Bonds between its remaining atoms that are broken: 1 Si–F. New ones: 1 Si–F and 1 Si–O (1.69 to 1.79 Å). Its own record lists a doubt.", "r²SCAN": 7.1}]}, {"quantity": "the projectile's greatest depth beneath the host's highest atom, in Å", "methods_and_checks": ["Each value is from one trajectory of a neutral atom into a slab at rest, by Born–Oppenheimer dynamics in VASP in the functional that is named. It hasn't been checked against measurements."], "members": [{"member": "a point 0.1 Å from the highest Si atom", "note": "Its own record lists a doubt.", "r²SCAN": -0.73}, {"member": "point 1 of an evenly scattered sequence", "note": "Its own record lists a doubt.", "r²SCAN": 2.38}]}, {"quantity": "the greatest kinetic energy of any of the slab's atoms, in eV", "methods_and_checks": ["Each value is from one trajectory of a neutral atom into a slab at rest, by Born–Oppenheimer dynamics in VASP in the functional that is named. It hasn't been checked against measurements."], "members": [{"member": "a point 0.1 Å from the highest Si atom", "note": "Its own record lists a doubt.", "r²SCAN": 7.85}, {"member": "point 1 of an evenly scattered sequence", "note": "Its own record lists a doubt.", "r²SCAN": 10.08}]}, {"quantity": "the potential energy at the step with the greatest force on the projectile, in eV", "methods_and_checks": ["Single points in VASP on structures from one r²SCAN trajectory for each member, counted from the slab at rest and the projectile far away. All the methods share those structures, and what an impact leaves is partly chance, so their agreement doesn't make a jump between members a trend. No such energy has been checked against a measurement."], "members": [{"member": "a point 0.1 Å from the highest Si atom", "note": "Its own record lists a doubt.", "r²SCAN": 11.06, "r²SCAN+rVV10": 10.92, "PBEsol": 10.51, "RPBE": 11.4}, {"member": "point 1 of an evenly scattered sequence", "note": "Its own record lists a doubt.", "r²SCAN": 5.81, "r²SCAN+rVV10": 5.67, "PBEsol": 5.41, "RPBE": 6.17}], "agreement": {"margin": 0.2, "all methods": {"on_each_member's_sign": {"agree": 2, "disagree": 0}, "on_each_pair's_order": {"agree": 1, "disagree": 0}}, "r²SCAN+rVV10 against r²SCAN": {"on_each_member's_sign": {"agree": 2, "disagree": 0}, "on_each_pair's_order": {"agree": 1, "disagree": 0}, "mean_difference": -0.14, "mean_absolute_difference_as_percent_of_the_mean_size": 1.7, "mean_absolute_difference_in_changes_between_members_as_percent_of_their_mean_size": 0.0}, "PBEsol against r²SCAN": {"on_each_member's_sign": {"agree": 2, "disagree": 0}, "on_each_pair's_order": {"agree": 1, "disagree": 0}, "mean_difference": -0.475, "mean_absolute_difference_as_percent_of_the_mean_size": 5.6, "mean_absolute_difference_in_changes_between_members_as_percent_of_their_mean_size": 2.9}, "RPBE against r²SCAN": {"on_each_member's_sign": {"agree": 2, "disagree": 0}, "on_each_pair's_order": {"agree": 1, "disagree": 0}, "mean_difference": 0.35, "mean_absolute_difference_as_percent_of_the_mean_size": 4.1, "mean_absolute_difference_in_changes_between_members_as_percent_of_their_mean_size": 0.4}}}, {"quantity": "the lasting energy of the relaxed slab and of all that left it, in eV", "methods_and_checks": ["Single points in VASP on structures from one r²SCAN trajectory for each member, counted from the slab at rest and the projectile far away. All the methods share those structures, and what an impact leaves is partly chance, so their agreement doesn't make a jump between members a trend. No such energy has been checked against a measurement. The periodic cells are small, which can change what leaves and the damage. Such cells were tested against much larger ones with Ar, on a learned potential. Where either cell lost an atom off its top, both lost as many in about 70%. The counts of broken bonds differed by 28% of their mean. Bonds are judged by distance."], "members": [{"member": "a point 0.1 Å from the highest Si atom", "note": "Its own record lists a doubt.", "r²SCAN": 5.54, "r²SCAN+rVV10": 5.36, "PBEsol": 5.14, "RPBE": 5.89}, {"member": "point 1 of an evenly scattered sequence", "note": "Its own record lists a doubt.", "r²SCAN": 3.9, "r²SCAN+rVV10": 3.92, "PBEsol": 3.56, "RPBE": 3.7}], "agreement": {"margin": 0.3, "all methods": {"on_each_member's_sign": {"agree": 2, "disagree": 0}, "on_each_pair's_order": {"agree": 1, "disagree": 0}}, "r²SCAN+rVV10 against r²SCAN": {"on_each_member's_sign": {"agree": 2, "disagree": 0}, "on_each_pair's_order": {"agree": 1, "disagree": 0}, "mean_difference": -0.08, "mean_absolute_difference_as_percent_of_the_mean_size": 2.1, "mean_absolute_difference_in_changes_between_members_as_percent_of_their_mean_size": 12.2}, "PBEsol against r²SCAN": {"on_each_member's_sign": {"agree": 2, "disagree": 0}, "on_each_pair's_order": {"agree": 1, "disagree": 0}, "mean_difference": -0.37, "mean_absolute_difference_as_percent_of_the_mean_size": 7.8, "mean_absolute_difference_in_changes_between_members_as_percent_of_their_mean_size": 3.7}, "RPBE against r²SCAN": {"on_each_member's_sign": {"agree": 2, "disagree": 0}, "on_each_pair's_order": {"agree": 1, "disagree": 0}, "mean_difference": 0.075, "mean_absolute_difference_as_percent_of_the_mean_size": 5.8, "mean_absolute_difference_in_changes_between_members_as_percent_of_their_mean_size": 33.5}}}]}